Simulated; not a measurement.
{"formula": "CsCaZrF7", "space_group": "Cmcm", "property": "effective masses", "method": {"name": "r²SCAN without spin–orbit coupling or phonons, as the bare bands' conductivity masses, averaged over each edge's carriers at 300 K", "program": "The DFT code and BoltzTraP2 26.3.1"}, "notes": ["A carrier's mass is the harmonic mean over directions.", "The distance to the next band is the least at one k-point, among the states within 0.1 eV of the edge.", "A density-of-states mass gives the effective density of states at 300 K, and can lie under the conductivity mass where a band isn't parabolic.", "Values are capped at 50 mₑ. A heavier mass is only rough, and the interpolation's noise can make it far too light.", "Coordinates of k are in the reciprocal axes of the conventional cell.", "The remaining notes are on the crystal's structure and ground state.", "The gap of a halide in r²SCAN is typically 25 to 35% too narrow, by our tests."], "caution": "Some of these results are doubtful; see the notes after them.", "values": {"electron_mass_mₑ": 8.2, "electron_masses_by_direction_mₑ": {"along c": 4.6, "along b": 9.9, "along a": 21}, "electron_density_of_states_mass_mₑ": 7.1, "effective_density_of_conduction_states_at_300_K_per_cm3": 4.8e+20, "conduction_bottom_at": "zone-boundary point k = (0, 1, 0)", "distance_to_the_next_conduction_band_eV": 0.01, "hole_mass_mₑ": 15, "hole_masses_by_direction_mₑ": {"along b": 8.3, "along a": 15, "along c": "over 50"}, "hole_density_of_states_mass_mₑ": 18, "effective_density_of_valence_states_at_300_K_per_cm3": 1.9e+21, "valence_top_at": "zone-boundary point k = (0, 1, 0)", "distance_to_the_next_valence_band_eV": 0.0}, "structure": {"cell": {"a": 6.886, "b": 11.402, "c": 8.632}, "sites": [["Cs", "4a", 0, 0, 0], ["Ca", "4c", 0, 0.3099, 0.25], ["Zr", "4c", 0, 0.692, 0.25], ["F", "4c", 0, 0.5116, 0.25], ["F", "8f", 0, 0.301, 0.5146], ["F", "8g", 0.1758, 0.8435, 0.25], ["F", "8g", 0.2067, 0.1442, 0.25]], "relaxed_in": "r²SCAN", "starting_structure": "a guess, made by putting other elements into another crystal's structure, and relaxing or resizing it with learned potentials"}, "ground_state": {"method": "r²SCAN", "program": "dft", "energy_above_hull_meV_per_atom": 0, "magnetic_order": "none"}, "notes_on_the_results": {"notes": ["Holes, whose edge lies at the zone-boundary point k = (0, 1, 0): 8.28 mₑ along b, 14.9 along a and 84 along c, with a harmonic mean of 15.0. Their density-of-states mass, with all bands and valleys, is 17.6 mₑ. Two bands meet at the edge, to within 5 meV."], "on_the_method": {"known_error": "We have no test on bands as narrow as its electrons' and holes', whose masses depend strongly on the functional, and whose real carriers often hop as small polarons."}}, "run_times": {"this_property": ["r²SCAN single point with band energies, 4 runs (20 atoms, 36 k-points): from 10 s (bands at 36 k-points) to 22 s (bands at 320 k-points) on 16 vCPUs (AMD EPYC), summing to 63 s.", "r²SCAN single point with band energies (20 atoms, 36 k-points, bands at 22 k-points): 24 s on 4 vCPUs (Intel Xeon).", "BoltzTraP2, band interpolation and Boltzmann transport (20 atoms, 10 bands, 174 irreducible k-points): 4 s on 4 vCPUs (Intel Xeon).", "Together these used 19 vCPU-minutes."]}}